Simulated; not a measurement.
{"subject": "Segregation of Hf to the Σ3 (112)[1-10] symmetric tilt boundary of Cu (fcc)", "series": ["Guests at the Σ3 (112)[1-10] symmetric tilt boundary of Cu (fcc), in which the guest changes", "Hf at the grain boundaries of Cu (fcc), in which the boundary changes", "Hf at the Σ3 (112)[1-10] symmetric tilt boundary of fcc metals, in which the host changes"], "method": "Plane-wave PAW r²SCAN, at a cutoff of 450 eV, with no spin–orbit coupling, zero-point energy or entropy. The periodic cell has 232 sites and one guest for every 0.63 nm² of the boundary, 8.0 Å from its images. Its size is fixed, and its second boundary, whose atoms are held, is 21.3 Å away. The learned potential PET-MAD proposed forms at the boundary from 25 starts. r²SCAN relaxed 7 of those forms, mostly the likeliest to be lowest. The perfect crystal, in a cell of 108 sites, was searched likewise. The starts had the guest both on sites and in holes, and an atom that it replaces goes to the perfect crystal. A guest beside a vacancy wasn't tried, and a large one may lie lower there. Relaxations ran to 0.015 eV/Å, looser than the program's default, on 6 k-points with a Gaussian smearing of 0.25 eV. Each energy is a single point on 21 k-points, at a smearing of 0.15 eV, with a search for lower electronic states, extrapolated to no smearing. In those the program solves a few k-points and interpolates to the rest, which isn't its default, and the search's trials take a coarser mesh. The other cells' meshes are about as dense. The other methods are such single points on r²SCAN's lowest structures, scaled to their own volume of Cu: PBEsol (360 eV, lengths × 0.9964) and RPBE (360 eV, lengths × 1.0269). Neighbours are an element's atoms up to 1.25 times as far as its nearest. A segregation energy is a form's energy less that of the guest's lowest form in the perfect crystal, so a negative one means that the boundary binds it. Whether the guest would dissolve or precipitate isn't tested.", "known_errors": "In our tests on 14 cases in metals, twice the area moved the lowest segregation energy by 0.04 eV on average (6% of the mean size, and at most 0.20 eV), and the change in the work of separation by 0.05 eV on average (5% of the mean size, and at most 0.39 eV). Harder searches on other potentials found a form over 0.05 eV lower, in the bulk or at the boundary, in none of 40 random cases, and on the faces in 1 of 40.", "lab_check": "This sort missed its lab check, of segregation energies in metals. Differences between guests' enthalpies in one metal were off by 0.43 eV, or 139% of their measured size. The median of three of our higher-energy boundaries stood for a polycrystal. Ours is the lowest site's energy at 0 K, while a measurement is made hot, and averages over many sites.", "clean_boundary": {"method": "r²SCAN", "crystal": "fcc", "sigma": 3, "disorientation_deg": 60.0, "energy_J_m2": 0.657, "excess_volume_A": 0.1, "work_of_separation_J_m2": 2.94, "roomiest_hole_radius_A": 1.91, "roomiest_hole_radius_in_the_bulk_A": 1.79, "repeat_in_coincidence_cells": 1, "found_by": "A search of 1,000 trials on interatomic potentials, ranked by the learned PET-MAD, varied the grains' slide, the boundary's number of atoms and its repeat, at the crystal's composition. r²SCAN relaxed the lowest candidates, and this is the lowest of those that ended soundly, or the simplest that ties with it."}, "in_the_perfect_crystal": [{"form": "in place of Cu", "r²SCAN": {"site_without_the_guest": {"neighbours": "12 Cu at a mean 2.53 Å", "Voronoi_volume_A3": 11.4}, "guest_to_neighbours_A": {"Cu": [2.62, 2.62, 2.62, 2.62, 2.62, 2.62, 2.62, 2.62, 2.62, 2.62, 2.62, 2.62]}, "guest_Voronoi_volume_A3": 12.7, "largest_move_of_the_host_A": 0.09, "guest_Bader_charge_e": 1.55}}], "at_the_boundary": [{"form": "in place of Cu, 0.9 Å from the plane", "such_places_per_nm2": 6.39, "r²SCAN": {"site_without_the_guest": {"neighbours": "12 Cu at a mean 2.58 Å", "Voronoi_volume_A3": 12.0}, "guest_to_neighbours_A": {"Cu": [2.57, 2.64, 2.64, 2.64, 2.64, 2.65, 2.67, 2.67, 2.93, 2.93, 2.94, 2.94, 3.0]}, "guest_Voronoi_volume_A3": 14.2, "largest_move_of_the_host_A": 0.5, "guest_Bader_charge_e": 1.66, "segregation_energy_eV": -0.58}}, {"form": "in place of Cu, 1.6 Å from the plane (the roomiest site)", "such_places_per_nm2": 6.39, "r²SCAN": {"site_without_the_guest": {"neighbours": "13 Cu at a mean 2.60 Å", "Voronoi_volume_A3": 12.1}, "guest_to_neighbours_A": {"Cu": [2.6, 2.6, 2.61, 2.61, 2.66, 2.66, 2.7, 2.7, 2.7, 2.74, 2.74, 2.81, 2.81]}, "guest_Voronoi_volume_A3": 13.3, "largest_move_of_the_host_A": 0.15, "guest_Bader_charge_e": 1.58, "segregation_energy_eV": -0.41}}, {"form": "in place of Cu, 3.2 Å from the plane", "such_places_per_nm2": 6.39, "r²SCAN": {"site_without_the_guest": {"neighbours": "13 Cu at a mean 2.61 Å", "Voronoi_volume_A3": 12.0}, "guest_to_neighbours_A": {"Cu": [2.58, 2.59, 2.59, 2.61, 2.62, 2.66, 2.66, 2.8, 2.8, 2.8, 2.8, 2.84, 2.85]}, "guest_Voronoi_volume_A3": 13.6, "largest_move_of_the_host_A": 0.21, "guest_Bader_charge_e": 1.61, "segregation_energy_eV": -0.39}}, {"form": "in place of Cu, on the plane", "such_places_per_nm2": 6.39, "r²SCAN": {"site_without_the_guest": {"neighbours": "11 Cu at a mean 2.51 Å", "Voronoi_volume_A3": 11.7}, "guest_to_neighbours_A": {"Cu": [2.58, 2.62, 2.62, 2.63, 2.63, 2.66, 2.66, 2.66, 2.67, 2.67, 2.72]}, "guest_Voronoi_volume_A3": 13.7, "largest_move_of_the_host_A": 0.45, "guest_Bader_charge_e": 1.59, "segregation_energy_eV": -0.21}}, {"form": "in place of Cu, 2.0 Å from the plane", "such_places_per_nm2": 6.39, "r²SCAN": {"site_without_the_guest": {"neighbours": "12 Cu at a mean 2.52 Å", "Voronoi_volume_A3": 11.3}, "guest_to_neighbours_A": {"Cu": [2.6, 2.6, 2.61, 2.61, 2.62, 2.64, 2.65, 2.67, 2.67, 2.67, 2.69, 2.69]}, "guest_Voronoi_volume_A3": 13.1, "largest_move_of_the_host_A": 0.31, "guest_Bader_charge_e": 1.57, "segregation_energy_eV": 0.07}}, {"form": "in place of Cu, 1.1 Å from the plane", "such_places_per_nm2": 6.39, "r²SCAN": {"site_without_the_guest": {"neighbours": "11 Cu at a mean 2.50 Å", "Voronoi_volume_A3": 11.6}, "guest_to_neighbours_A": {"Cu": [2.57, 2.58, 2.6, 2.6, 2.6, 2.61, 2.62, 2.64, 2.65, 2.65, 2.68]}, "guest_Voronoi_volume_A3": 13.3, "largest_move_of_the_host_A": 0.3, "guest_Bader_charge_e": 1.56, "segregation_energy_eV": 0.08}}, {"form": "in place of Cu, 0.9 Å from the plane (the tightest site)", "such_places_per_nm2": 6.39, "r²SCAN": {"site_without_the_guest": {"neighbours": "12 Cu at a mean 2.51 Å", "Voronoi_volume_A3": 11.0}, "guest_off_that_site_A": 0.41, "guest_to_neighbours_A": {"Cu": [2.57, 2.57, 2.58, 2.58, 2.6, 2.6, 2.62, 2.62, 2.63, 2.64, 2.65, 2.72]}, "guest_Voronoi_volume_A3": 12.7, "largest_move_of_the_host_A": 0.51, "guest_Bader_charge_e": 1.54, "segregation_energy_eV": 0.45}}], "lowest_form": {"segregation_energy_eV": {"r²SCAN": -0.58, "PBEsol": -0.53, "RPBE": -0.46}, "agreement": "The methods agree on the sign. In r²SCAN, PBEsol and RPBE the boundary binds the guest. They span 0.12 eV, or 21% of the largest."}, "cohesion": {"method": "The cell is parted at the weakest cut that was found for the clean boundary (others may be as weak) by 13 Å of vacuum, with a dipole correction, and relaxed. The change in the work of separation is the guest's energy on the faces less that in its lowest form at the boundary (Rice and Wang's measure), so a positive one strengthens it and a negative one embrittles it. This is ideal brittle parting, with no plasticity, and it matters only as far as the guest gathers there. r²SCAN relaxed 3 of the potential's forms on the faces.", "lab_check": "This sort passed its lab check, of the sign of a guest's effect on cohesion in metals. Most of those measurements are loose, and the size of the change is unchecked.", "with_the_guest_in_its_lowest_form_on_or_just_under_either_face": {"form": "in place of Cu, 0.9 Å beneath the outermost plane of a face, though open to the vacuum", "r²SCAN": {"site_without_the_guest": {"neighbours": "10 Cu at a mean 2.53 Å", "Voronoi_volume_A3": 14.7}, "guest_off_that_site_A": 0.41, "guest_to_neighbours_A": {"Cu": [2.57, 2.63, 2.63, 2.63, 2.63, 2.67, 2.67, 2.82, 2.85, 2.85]}, "largest_move_of_the_host_A": 0.39, "guest_Bader_charge_e": 1.57, "change_in_work_function_eV": 0.05, "segregation_energy_eV": -0.24}, "change_in_work_of_separation_eV_per_guest": {"r²SCAN": 0.34, "PBEsol": 0.29, "RPBE": 0.42}, "at_this_coverage": {"r²SCAN": {"J_m2": 0.09, "percent_of_the_clean_work": 3.0}}, "agreement": "The methods agree on the sign. In r²SCAN, PBEsol and RPBE it raises the work of separation of the boundary. They span 0.13 eV, or 31% of the largest."}, "with_the_guest_left_where_that_cut_finds_it": "the same form"}, "structure": {"about": "The lowest form at the boundary, relaxed in r²SCAN, in Å, from the guest outwards. The boundary is normal to z.", "cell": [[5.057, 6.193, 0.0], [-5.057, 6.193, 0.0], [0.0, 0.0, 42.538]], "atoms": "Hf 0.00 0.00 0.00; Cu 0.01 2.31 -1.14; Cu -2.59 -0.15 0.46; Cu 0.00 -1.66 -2.05; Cu 2.60 -0.15 0.46; Cu -1.30 -2.30 -0.06; Cu 1.31 -2.30 -0.07; Cu -1.28 1.95 1.28; Cu 1.29 1.95 1.28; Cu -1.25 -0.13 2.64; Cu 1.26 -0.13 2.64; Cu -1.22 0.60 -2.60; Cu 1.23 0.60 -2.60; Cu 0.00 -2.21 2.03; Cu -2.47 1.92 -0.92; Cu 2.48 1.92 -0.92; Cu -2.50 -1.39 -1.94; Cu 2.51 -1.39 -1.94; Cu -2.51 -2.19 2.07; Cu 2.51 -2.19 2.07; Cu 0.01 1.92 3.44; Cu -1.26 4.01 -0.04; Cu 1.27 4.01 -0.04; Cu 0.00 -4.15 -1.01; Cu 0.00 2.69 -3.47; Cu 0.00 4.00 2.05; Cu -1.26 -1.46 -4.13; Cu 1.27 -1.46 -4.13; Cu -3.78 0.62 -2.60; Cu 3.79 0.62 -2.59; Cu -3.80 -0.15 2.68; Cu 3.81 -0.15 2.68; Cu -1.24 -4.32 1.27; Cu 1.25 -4.32 1.27; Cu -2.53 1.90 3.46; Cu 2.54 1.91 3.46; Cu 0.01 -0.17 4.86; Cu 0.01 0.61 -4.84; Cu -1.25 -2.22 4.19; Cu 1.26 -2.22 4.19; Cu -2.52 2.69 -3.31; Cu 2.53 2.69 -3.31; Cu 0.00 -3.60 -3.44; Cu 0.00 4.76 -1.99; Cu -2.52 0.62 -4.80; Cu 2.53 0.62 -4.80; Cu -2.52 -0.17 4.88; Cu 2.53 -0.17 4.88; Cu 0.00 -4.29 3.46; Cu -3.77 -1.45 -4.11; Cu 3.78 -1.45 -4.11; Cu -1.26 3.97 4.19; Cu 1.27 3.97 4.19; Cu -1.25 1.88 5.63; Cu 1.27 1.88 5.63; Cu 0.00 6.11 0.28; Cu -1.27 2.68 -5.57; Cu 1.29 2.68 -5.57; Cu 0.01 -1.45 -6.30; Cu -1.26 -3.52 -5.57; Cu 1.28 -3.52 -5.57; Cu 0.01 -2.25 6.36; Cu -2.52 -1.44 -6.30; Cu 2.54 -1.44 -6.30; Cu -1.26 0.62 -7.01; Cu 1.28 0.62 -7.00; Cu -1.25 -0.19 7.06; Cu 1.27 -0.19 7.06; Cu -2.52 -2.25 6.36; Cu -1.26 -4.31 5.63; Cu 1.27 -4.31 5.63; Cu 2.54 -2.25 6.36; Cu 0.01 -5.61 -4.83; Cu 0.01 3.94 6.36; Cu 0.01 6.02 4.89; Cu 0.01 4.73 -6.29; Cu -3.79 0.62 -7.00; Cu 3.80 0.62 -7.00; Cu -3.78 -0.19 7.07; Cu 0.01 1.86 7.81; Cu 3.80 -0.19 7.07; Cu 0.01 2.68 -7.75; Cu -2.52 1.86 7.81; Cu 2.54 1.86 7.81; Cu 0.01 -3.51 -7.75; Cu -2.52 2.68 -7.75; Cu 2.54 2.68 -7.75; Cu -1.25 -1.45 -8.47; Cu 1.27 -1.45 -8.47; Cu -1.25 -2.27 8.53; Cu 1.27 -2.27 8.53; Cu 0.01 -4.33 7.81; Cu 0.01 0.62 -9.19; Cu 0.01 -0.22 9.25; Cu -3.78 -1.45 -8.47; Cu 3.80 -1.45 -8.47; Cu -1.25 3.92 8.53; Cu 1.27 3.92 8.53; Cu -2.52 0.62 -9.19; Cu 2.54 0.62 -9.19; Cu -2.52 -0.22 9.25; Cu 2.54 -0.22 9.25; Cu -1.25 1.84 9.99; Cu 1.28 1.84 9.99; Cu -1.25 2.68 -9.93; Cu 1.28 2.68 -9.93; Cu -1.25 -3.51 -9.93; Cu 1.27 -3.51 -9.93; Cu 0.01 -1.45 -10.65; Cu 0.01 -5.58 -9.19; Cu 0.01 -2.30 10.71; Cu -1.25 -4.36 9.99; Cu 1.27 -4.36 9.99; Cu 0.01 5.98 9.25; Cu -2.52 -1.45 -10.64; Cu 2.54 -1.45 -10.64; Cu -2.52 -2.30 10.71; Cu 2.54 -2.30 10.71; Cu 0.01 3.89 10.71; Cu -1.25 0.62 -11.37; Cu 1.28 0.62 -11.37; Cu -1.25 -0.24 11.42; Cu 1.28 -0.24 11.43; Cu 0.01 4.75 -10.64; Cu -3.78 0.62 -11.37; Cu 3.80 0.62 -11.37; Cu -3.78 -0.24 11.42; Cu 3.80 -0.24 11.43; Cu 0.01 1.81 12.17; Cu 0.01 2.68 -12.12; Cu -2.52 1.81 12.17; Cu 2.54 1.81 12.17; Cu 0.01 -3.51 -12.12; Cu -2.52 2.68 -12.13; Cu 2.54 2.68 -12.13; Cu 0.01 -4.38 12.17; Cu -1.25 -1.45 -12.82; Cu 1.28 -1.45 -12.82; Cu -1.25 -2.32 12.88; Cu 1.28 -2.32 12.88; Cu -3.78 -1.45 -12.82; Cu 3.81 -1.45 -12.82; Cu -1.25 3.87 12.88; Cu 1.28 3.87 12.88; Cu 0.02 0.62 -13.55; Cu 0.02 -0.26 13.60; Cu -2.51 0.62 -13.55; Cu 2.54 0.62 -13.55; Cu -2.51 -0.26 13.60; Cu 2.54 -0.26 13.60; Cu -1.25 1.79 14.37; Cu 1.28 1.79 14.37; Cu -1.25 2.68 -14.33; Cu 1.28 2.68 -14.33; Cu 0.02 -5.57 -13.55; Cu -1.25 -3.52 -14.33; Cu 1.28 -3.51 -14.33; Cu 0.01 5.93 13.60; Cu 0.02 -1.45 -14.97; Cu -1.25 -4.40 14.37; Cu 1.28 -4.40 14.37; Cu 0.02 -2.35 15.05; Cu -2.51 -1.45 -14.97; Cu 2.55 -1.45 -14.97; Cu -2.51 -2.35 15.05; Cu 2.54 -2.35 15.05; Cu 0.02 3.84 15.05; Cu 0.02 4.74 -14.97; Cu -1.25 0.62 -15.73; Cu 1.28 0.62 -15.73; Cu -1.25 -0.29 15.76; Cu 1.28 -0.29 15.76; Cu -3.77 0.62 -15.73; Cu 3.81 0.62 -15.73; Cu -3.78 -0.29 15.76; Cu 3.81 -0.29 15.76; Cu 0.02 1.76 16.59; Cu 0.02 2.66 -16.57; Cu -2.51 1.76 16.59; Cu 2.55 1.76 16.59; Cu 0.02 -3.53 -16.57; Cu -2.51 2.66 -16.57; Cu 2.55 2.66 -16.57; Cu 0.02 -4.43 16.59; Cu -1.25 -1.47 -17.09; Cu 1.28 -1.47 -17.09; Cu -1.25 -2.38 17.20; Cu 1.28 -2.38 17.20; Cu -3.77 -1.47 -17.09; Cu 3.81 -1.47 -17.09; Cu -1.25 3.81 17.21; Cu 1.28 3.81 17.21; Cu 0.02 -0.31 17.91; Cu 0.02 0.59 -17.91; Cu -2.51 -0.31 17.91; Cu 2.55 -0.31 17.91; Cu -2.51 0.59 -17.91; Cu 2.55 0.59 -17.91; Cu 0.02 -5.61 -17.91; Cu 0.02 5.88 17.91; Cu -1.25 1.70 18.87; Cu 1.28 1.70 18.87; Cu -1.24 2.56 -18.88; Cu 1.28 2.56 -18.88; Cu 0.02 -1.55 -19.16; Cu -1.24 -3.64 -18.88; Cu 1.28 -3.64 -18.88; Cu -2.51 -1.55 -19.16; Cu 2.55 -1.55 -19.16; Cu -1.25 -4.49 18.87; Cu 1.28 -4.49 18.87; Cu 0.02 -2.36 19.32; Cu -2.51 -2.36 19.32; Cu 2.55 -2.36 19.32; Cu 0.02 3.83 19.32; Cu 0.02 4.64 -19.16; Cu -1.24 0.40 -20.09; Cu 1.28 0.40 -20.09; Cu 0.02 0.00 20.29; Cu -3.77 0.40 -20.09; Cu -2.51 0.00 20.29; Cu 3.81 0.40 -20.09; Cu 2.55 0.00 20.29; Cu -5.04 0.00 20.29; Cu -1.25 -1.87 -21.19; Cu 1.28 -1.87 -21.19; Cu 0.02 2.22 -21.23; Cu -2.51 2.22 -21.23; Cu 2.55 2.22 -21.23; Cu 0.02 -3.97 -21.23; Cu -1.25 4.33 -21.19; Cu 1.28 4.33 -21.19"}, "run_times": ["relaxations with the learned potential PET-MAD, which propose the guest's sites, 3 runs (108 to 232 atoms): 149 to 427 s each on 16 vCPUs (AMD EPYC, Intel Xeon).", "r²SCAN relaxation, 4 runs (108 to 109 atoms): 95 to 499 s each on 8 vCPUs (AMD EPYC, Intel Xeon).", "r²SCAN single point, with a search for lower electronic states, in the DFT code, 2 runs (108 atoms): 354 to 810 s each on 16 vCPUs (AMD EPYC, Intel Xeon).", "PBEsol stresses of the perfect crystal, for its lattice, in the DFT code (1 atoms): 4 s on 16 vCPUs (AMD EPYC).", "PBEsol single point, with a search for lower electronic states, in the DFT code, 2 runs (108 atoms): 319 to 336 s each on 8 vCPUs (AMD EPYC).", "RPBE stresses of the perfect crystal, for its lattice, in the DFT code (1 atoms): 5 s on 16 vCPUs (AMD EPYC).", "RPBE single point, with a search for lower electronic states, in the DFT code, 2 runs (108 atoms): 373 to 466 s each on 8 vCPUs (AMD EPYC).", "r²SCAN relaxation, 10 runs (232 atoms): 390 to 1,503 s each on 16 vCPUs (AMD EPYC, Intel Xeon, Intel Xeon 6975P-C, Intel Xeon Platinum 8488C).", "r²SCAN single point, with a search for lower electronic states, in the DFT code, 2 runs (232 atoms): 106 to 165 s each on one H200.", "r²SCAN single point, with a search for lower electronic states, in the DFT code, 9 runs (232 atoms): 128 to 167 s each on one H100.", "PBEsol single point, with a search for lower electronic states, in the DFT code, 3 runs (232 atoms): 45 to 60 s each on one H100.", "PBEsol single point, with a search for lower electronic states, in the DFT code (232 atoms): 39 s on one H200.", "RPBE single point, with a search for lower electronic states, in the DFT code, 2 runs (232 atoms): 47 to 61 s each on one H100.", "RPBE single point, with a search for lower electronic states, in the DFT code, 2 runs (232 atoms): 42 to 58 s each on one H200.", "r²SCAN relaxation (232 atoms): 22 s on one H200.", "r²SCAN relaxation, 4 runs (232 atoms): 23 to 28 s each on one H100."]}